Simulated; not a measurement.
{"formula": "MgTa3Ru4", "space_group": "I4/mmm", "property": "orbital make-up of the electronic states", "method": {"name": "r²SCAN, with Löwdin's projections of the states", "program": "our DFT code", "known_error": "In our tests on 61 crystals, our DFT code and VASP agreed within 0.05 eV on a centre and 1 point on a share nine times in ten, but another choice of orbitals often changes a share by 10 to 60% of itself, and typically moves a centre by 0.1 eV, or by 0.3 for an early metal's d and 0.7 for a metal's p."}, "notes": ["Our DFT code projects the states on free atoms' orbitals, made orthogonal by Löwdin's method, and our own script averages over energy, so counts and shares are approximate.", "A shell's centre is the mean energy of the middle 80% of its filled states, over all its element's atoms, and its marks are the means around their 10% and 90% points. Its count includes its share of the bonds, so a formally empty shell has one too.", "Energies are from the Fermi level, and states are counted down to −12 eV, or −17 for Ta 5d. A shell may have gaps between its marks, so its centre is a mean and needn't be a level. Weight in a distant band can pull a mark far out, and the centre too.", "Densities of states are of both spins, and are converged to about 5%, except beside narrow peaks and in dips. Those at the Fermi level are averaged over about 0.1 eV, so beside a steep edge they take in its tail.", "The rest of the states lies in shells that aren't named, such as most elements' outer s, or in no orbital, as between the atoms. Most metals' empty p shells aren't projected on, so their neighbours' counts and shares take in part of that weight.", "These states are calculated without spin–orbit coupling, which would split Ta 5d."], "caution": "The crystal's structure or ground state is in some doubt; see the notes after the results.", "structure": {"cell": {"a": 4.427, "c": 12.519}, "sites": [["Mg", "2a", 0, 0, 0], ["Ta", "2b", 0, 0, 0.5], ["Ta", "4e", 0, 0, 0.2474], ["Ru", "8g", 0, 0.5, 0.1254]], "relaxed_in": "r²SCAN", "starting_structure": "a guess, made by putting other elements into another crystal's structure, and relaxing or resizing it with learned potentials"}, "values": {"filled_shells": {"Ta 5d": {"electrons_per_atom": 3.8, "centre_eV": -3.8, "lower_mark_eV": -5.7, "upper_mark_eV": -1.4}, "Ru 4d": {"electrons_per_atom": 7.4, "centre_eV": -3.55, "lower_mark_eV": -5.4, "upper_mark_eV": -1.9}}, "states_at_the_fermi_level_per_eV_per_atom": 0.43, "mean_states_per_eV_per_atom_in_ranges_from_the_fermi_level": {"−1.5 to 0 eV": 0.23, "−0.3 to 0 eV": 0.23, "0 to 0.3 eV": 0.79, "0 to 1.5 eV": 1.16}, "shares_at_the_fermi_level_percent": {"Ru 4d": 56, "Ta 5d": 38, "the rest": 6}, "states_at_the_fermi_level_per_eV_per_atom_of_its_element": {"Ta 5d": 0.45, "Ru 4d": 0.49}}, "ground_state": {"method": "r²SCAN", "program": "our DFT code", "energy_above_hull_meV_per_atom": 0, "magnetic_order": "none"}, "notes_on_the_results": {"notes": ["Within 1.5 eV of the Fermi level the density of states, per eV and atom and averaged over about 0.1 eV, is highest (1.41) at +0.45 eV. Within 1.5 eV of the Fermi level it is lowest (0.17) at −0.30 eV.", "The remaining notes are on the crystal's structure and ground state.", "Learned potentials relaxed some other structures of this formula and put them higher, and DFT didn't calculate them, so one may still be lower."]}, "run_times": {"this_property": ["Our DFT code, r²SCAN single point with density of states (8 atoms, 9×9×9 k-mesh, 16×16×16 k-mesh for the density of states): 24 s on 16 vCPUs (AMD EPYC)."]}}